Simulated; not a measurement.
{"material": "P31c Si₃N₄(10-10) on R3m BaTiO₃(11-20)", "family": "junctions of semiconductors and insulators", "design": {"substrate": "BaTiO3 R3m", "film": "Si3N4 P31c", "fit": 1}, "method": "One abrupt interface between two stoichiometric slabs in vacuum, at 0 K, with the film strained to the substrate. Indices are on the axes of each space group's standard setting. Each crystal was relaxed beforehand in r²SCAN+rVV10 in VASP. The learned potential PET-MAD ranked its faces and endings, and with D3 chose the arrangement, and but for magnetic metals and some other magnets set the film's thinning and inner displacements and each slab's far face, which DFT holds as they are. r²SCAN+rVV10 in our DFT code (PAW, 480 eV, dipole correction) relaxed up to 6 Å on each side of the interface, and the same atoms of each slab alone, for up to three pairs of endings. The values are those of the pair with the highest work of separation less the cost of its two cuts, which is the potential's less what the bare slabs gain in DFT. Band edges are those of the unstrained bulk crystals in HSE06, plus any spin–orbit shift from r²SCAN in VASP, lined up by the atoms' potentials in each slab's middle, and followed to the interface along any field there.", "check_against_measurements": {"summary": "The valence offsets were compared with published measurements on 103 pairs, whatever face was measured, and the conduction offsets on 40, many of them derived from measured gaps. They were 0.91 and 0.93 eV off (root mean square). Half of the valence offsets were within 0.38 eV, but 19 missed by over 1 eV, and the worst by 3.9 eV. Sorted afterwards, those with a face that is said to be made neutral by a partly filled plane, or with a warning of a field, did no better than predicting no change, and those with a gap of over 6 eV were about 1.2 eV off. The work and the dipole are unchecked. About a fifth of the library was added after this comparison: most of its magnets, ordered alloys and semimetals, every crystal of over 24 atoms, and those with Pr, Nd or a noble gas.", "properties": {"valence offset": {"bar": "missed, with a mean error in a change of 0.92 eV, against a bar of 0.35 and 1.76 for predicting no change", "least_change_taken_as_resolved": "0.95 eV"}, "conduction offset": {"bar": "missed, with a mean error in a change of 0.70 eV, against a bar of 0.35 and 1.42 for predicting no change", "least_change_taken_as_resolved": "0.95 eV"}}}, "warnings": ["Only those faces of Si₃N₄ that have small cells were tried, so it may have one of lower energy.", "Nothing tests how far the two crystals would react in time, or whether this interface could be grown. Other faces, endings or oxygen contents can give very different values."], "caution": "Some of these results are doubtful; see the notes after them.", "substrate": {"formula": "BaTiO3", "space_group": "R3m", "lattice_lengths_A": [5.654, 5.654, 6.944], "face": "(11-20)", "cells_in_the_ending": 1, "outer_planes_before_relaxing": "O, BaTiO at 1.4 Å, O₂ at 2.8 Å (the cut goes through a plane of O₂, and leaves it partly filled, with O)", "on_the_relaxed_bare_face": "each element's outermost atom lies at a depth of 0.0 Å for O, 1.0 Å for Ba and 1.2 Å for Ti", "hse06_gap_eV": 3.67, "r2scan_rvv10_gap_without_spin_orbit_coupling_eV": 2.6, "spin_orbit_coupling_included": true, "bare_ionisation_energy_eV": 7.01, "bare_electron_affinity_eV": 3.35}, "film": {"formula": "Si3N4", "space_group": "P31c", "lattice_lengths_A": [7.744, 7.744, 5.614], "face": "(10-10)", "cells_in_the_ending": 1, "outer_planes_before_relaxing": "N₂, Si₂N at 0.5 Å, Si at 1.1 Å, Si at 1.7 Å (the cut goes through a plane of N₄, and leaves it partly filled, with N₂)", "on_the_relaxed_bare_face": "each element's outermost atom lies at a depth of 0.0 Å for N and 0.7 Å for Si", "note": "The lattice lengths are the unstrained crystal's, and the bare levels the strained film's.", "hse06_gap_eV": 6.14, "r2scan_rvv10_gap_without_spin_orbit_coupling_eV": 5.31, "spin_orbit_coupling_included": false, "bare_ionisation_energy_eV": 8.54, "bare_electron_affinity_eV": 2.39}, "fit": "1 cell of Si₃N₄(10-10) on 2 of BaTiO₃(11-20), with [0001] along [1-102], in 45.3 Å² and 154 atoms; the film is strained by +3.4% and +0.9% in the plane and −1.3% along its normal", "values": {"valence_offset_eV": 1.99, "conduction_offset_eV": 4.47, "work_of_separation_J_per_m2": 2.77, "shortest_distance_across_A": 1.68, "interface_dipole_eV": 3.52, "alignment": "staggered (type II), with the lower conduction edge in BaTiO₃ and the higher valence edge in Si₃N₄"}, "standard_errors": {}, "definitions": {"valence_offset_eV": "The film's valence edge less the substrate's.", "conduction_offset_eV": "The film's conduction edge less the substrate's.", "work_of_separation_J_per_m2": "The energy to part the interface into two relaxed slabs, with the film still strained.", "shortest_distance_across_A": "The shortest distance between an atom of the substrate and one of the film.", "interface_dipole_eV": "How far joining raises the film's levels against the substrate's, from where a common vacuum level puts them."}, "search": ["the learned potential PET-MAD, with D3's dispersion, relaxed 32 placings of 2 pairs of endings, and has a work of separation of 2.88 J/m² for this one", "BaTiO₃ ends, before relaxing and in one cell of its face, in O, BaTiO at 1.4 Å, O₂ at 2.8 Å (the cut goes through a plane of O₂, and leaves it partly filled, with O)", "Si₃N₄ ends, before relaxing and in one cell of its face, in N₂, Si₂N at 0.5 Å, Si at 1.1 Å, Si at 1.7 Å (the cut goes through a plane of N₄, and leaves it partly filled, with N₂)"], "other_endings": ["in the same DFT with Si₃N₄ ending in Si, SiN at 0.7 Å, N₄ at 1.2 Å, Si at 1.7 Å (the cut goes through a plane of Si₂, and leaves it partly filled, with Si), which ranks 0.28 J/m² behind: valence offset +0.97 eV, conduction offset +3.45 eV, dipole +0.76 eV and work of separation 1.95 J/m², with a bare ionisation energy of 6.81 eV for Si₃N₄ and Si–O nearest across (its joined cell's furthest atom, of Ba, moved 1.47 Å; less sure, for states deep in a bare slab's gap and a rearranged joined cell)"], "bonding": "shortest distance across 1.68 Å (Si–O, the film's atom first); contacts within 1.17 times their covalent radii and 0.7 Å of both atoms' shortest: Si–O 6.6 per nm² at 1.68–1.72 Å, N–Ti 4.4 per nm² at 1.94–2.12 Å, N–Ba 4.4 per nm² at 2.45–2.79 Å, Si–Ba 2.2 per nm² at 3.38 Å", "structure": {"cell_A": [[0.015, 5.664, 0.0], [-8.003, 0.0, 0.0], [0.0, 0.0, 53.76]], "symbols": "O Ba Ti O O O Ba Ti O O O Ba Ti O O O Ba Ti O O O Ba Ti O O O Ba Ti O O O Ba Ti O O O Ba Ti O O O Ba Ti O O O Ba Ti O O O Ba Ti O O O Ba Ti O O O Ba Ti O O O Ba Ti O O N N N Si Si Si Si N N N N N Si Si Si Si N N N N N Si Si Si Si N N N N N N Si Si Si Si N N N N N Si Si Si Si N N N N N Si Si Si Si N N N N N N Si Si Si Si N N N N N Si Si Si Si N N N N N Si Si Si Si N N N", "substrate_atoms": 70, "positions_from_the_learned_potential_A": [[-2.03, 4.23, 6.95], [-0.0, 5.64, 7.98], [-2.0, 3.03, 8.2], [-0.04, 2.67, 8.12], [-2.03, 4.16, 9.62], [-2.04, 1.24, 9.47], [0.0, 2.82, 10.98], [-1.94, 0.08, 10.92], [-0.06, 5.61, 10.93], [-2.04, 1.34, 12.34], [-2.03, 4.17, 12.38], [0.01, 5.66, 13.78], [-1.95, 2.89, 13.78], [-0.06, 2.77, 13.78], [-2.03, 4.17, 15.17], [-2.04, 1.34, 15.21], [0.0, 2.83, 16.6], [-1.96, 0.05, 16.6], [-0.05, 5.6, 16.6], [-2.04, 1.34, 18.0], [-2.03, 4.17, 18.03], [0.01, 5.66, 19.43], [-1.95, 2.89, 19.43], [-0.06, 2.77, 19.43], [-2.04, 4.12, 20.87], [-2.05, 1.31, 20.86], [-0.02, 2.82, 22.32], [-2.0, 0.07, 22.21], [-0.02, 5.56, 22.18], [-1.99, 1.29, 23.59], [-1.86, 4.14, 23.9], [-0.07, 0.02, 24.91], [-2.27, 3.25, 25.52], [-7.95, 2.86, 26.19], [-2.36, 4.58, 26.83], [-6.03, 4.23, 6.95], [-4.01, 5.64, 7.98], [-6.0, 3.03, 8.2], [-4.04, 2.67, 8.12], [-6.03, 4.16, 9.62], [-6.05, 1.24, 9.47], [-4.0, 2.82, 10.98], [-5.95, 0.08, 10.92], [-4.06, 5.61, 10.93], [-6.04, 1.34, 12.34], [-6.03, 4.17, 12.38], [-3.99, 5.66, 13.78], [-5.96, 2.89, 13.78], [-4.06, 2.77, 13.78], [-6.03, 4.17, 15.17], [-6.04, 1.34, 15.21], [-4.0, 2.83, 16.6], [-5.96, 0.05, 16.6], [-4.05, 5.6, 16.6], [-6.04, 1.34, 18.0], [-6.03, 4.17, 18.03], [-3.99, 5.66, 19.43], [-5.96, 2.89, 19.43], [-4.06, 2.77, 19.43], [-6.02, 4.12, 20.88], [-6.01, 1.33, 20.87], [-4.02, 2.85, 22.35], [-6.02, 0.08, 22.18], [-4.03, 5.53, 22.3], [-6.07, 1.15, 23.65], [-6.23, 3.92, 24.07], [-3.98, 0.23, 24.98], [-5.94, 3.15, 25.7], [-4.01, 3.04, 25.12], [-5.68, 4.66, 26.64], [-6.2, 5.08, 46.68], [-3.68, 3.6, 46.81], [-1.02, 4.75, 46.44], [-2.21, 3.73, 46.1], [-4.79, 4.56, 46.13], [-7.54, 4.9, 45.74], [-6.62, 2.0, 44.57], [-7.46, 3.43, 44.54], [-7.52, 0.59, 44.55], [-2.24, 2.9, 44.55], [-4.49, 4.66, 44.38], [-5.01, 1.84, 44.1], [-3.82, 3.14, 43.87], [-0.87, 3.18, 43.51], [-4.87, 0.25, 43.27], [-7.92, 0.3, 42.89], [-1.06, 4.69, 42.65], [-0.54, 1.86, 42.37], [-6.29, 0.02, 42.28], [-3.46, 3.34, 42.18], [-3.57, 0.5, 42.14], [-2.57, 4.79, 41.76], [-3.61, 1.96, 41.17], [-0.59, 1.97, 40.63], [-6.05, 0.34, 40.59], [-5.19, 1.87, 40.38], [-7.73, 0.53, 40.09], [-2.24, 4.8, 40.07], [-2.25, 1.96, 40.08], [-7.73, 3.36, 40.05], [-5.19, 4.71, 39.76], [-6.04, 3.17, 39.56], [-0.58, 4.8, 39.52], [-3.61, 4.79, 38.98], [-2.57, 1.96, 38.37], [-3.56, 3.34, 38.0], [-3.49, 0.53, 37.98], [-6.27, 2.83, 37.87], [-0.51, 4.68, 37.78], [-1.06, 1.86, 37.48], [-7.87, 3.14, 37.24], [-4.88, 3.14, 36.86], [-0.88, 0.3, 36.67], [-3.88, 0.31, 36.29], [-5.06, 4.69, 36.05], [-4.53, 1.84, 35.74], [-2.27, 0.0, 35.65], [-7.48, 3.36, 35.55], [-7.57, 0.51, 35.53], [-6.57, 4.8, 35.16], [-7.61, 1.96, 34.56], [-4.59, 1.97, 34.01], [-2.05, 0.34, 33.97], [-1.19, 1.87, 33.76], [-3.73, 0.53, 33.47], [-6.24, 4.8, 33.45], [-6.25, 1.96, 33.46], [-3.72, 3.36, 33.44], [-1.19, 4.71, 33.15], [-2.04, 3.17, 32.94], [-4.58, 4.8, 32.9], [-7.61, 4.83, 32.34], [-6.6, 1.96, 31.75], [-7.55, 3.38, 31.4], [-7.54, 0.56, 31.33], [-2.27, 2.83, 31.26], [-4.47, 4.65, 31.19], [-5.04, 1.84, 30.89], [-3.86, 3.11, 30.62], [-0.88, 3.2, 30.28], [-4.82, 0.28, 30.11], [-7.9, 0.34, 29.55], [-1.11, 4.71, 29.44], [-0.49, 1.98, 29.16], [-6.2, 5.59, 29.2], [-3.51, 3.28, 28.91], [-3.56, 0.43, 28.91], [-2.58, 4.71, 28.49], [-3.66, 1.85, 27.91], [-0.61, 1.88, 27.44], [-6.17, 0.31, 27.56], [-5.2, 1.66, 27.05], [-7.82, 0.42, 27.35], [-2.26, 1.83, 26.86]], "relaxed_positions_A": [[-2.03, 4.23, 6.95], [-0.0, 5.64, 7.98], [-2.0, 3.03, 8.2], [-0.04, 2.67, 8.12], [-2.03, 4.16, 9.62], [-2.04, 1.24, 9.47], [0.0, 2.82, 10.98], [-1.94, 0.08, 10.92], [-0.06, 5.61, 10.93], [-2.04, 1.34, 12.34], [-2.03, 4.17, 12.38], [0.01, 5.66, 13.78], [-1.95, 2.89, 13.78], [-0.06, 2.77, 13.78], [-2.03, 4.17, 15.17], [-2.04, 1.34, 15.21], [0.0, 2.83, 16.6], [-1.96, 0.05, 16.6], [-0.05, 5.6, 16.6], [-2.04, 1.34, 18.0], [-2.03, 4.17, 18.03], [0.01, 5.66, 19.43], [-1.95, 2.89, 19.43], [-0.06, 2.77, 19.43], [-2.04, 4.11, 20.85], [-2.05, 1.3, 20.83], [-0.02, 2.82, 22.33], [-1.99, 0.06, 22.21], [-0.02, 5.56, 22.15], [-1.99, 1.29, 23.56], [-1.88, 4.16, 23.87], [-0.06, 0.01, 24.89], [-2.27, 3.29, 25.54], [-7.96, 2.92, 26.19], [-2.38, 4.64, 26.83], [-6.03, 4.23, 6.95], [-4.01, 5.64, 7.98], [-6.0, 3.03, 8.2], [-4.04, 2.67, 8.12], [-6.03, 4.16, 9.62], [-6.05, 1.24, 9.47], [-4.0, 2.82, 10.98], [-5.95, 0.08, 10.92], [-4.06, 5.61, 10.93], [-6.04, 1.34, 12.34], [-6.03, 4.17, 12.38], [-3.99, 5.66, 13.78], [-5.96, 2.89, 13.78], [-4.06, 2.77, 13.78], [-6.03, 4.17, 15.17], [-6.04, 1.34, 15.21], [-4.0, 2.83, 16.6], [-5.96, 0.05, 16.6], [-4.05, 5.6, 16.6], [-6.04, 1.34, 18.0], [-6.03, 4.17, 18.03], [-3.99, 5.66, 19.43], [-5.96, 2.89, 19.43], [-4.06, 2.77, 19.43], [-6.02, 4.12, 20.86], [-6.01, 1.34, 20.85], [-4.01, 2.85, 22.37], [-6.01, 0.08, 22.17], [-4.04, 5.53, 22.27], [-6.07, 1.15, 23.63], [-6.24, 3.91, 24.06], [-3.97, 0.27, 24.98], [-5.93, 3.19, 25.72], [-4.01, 3.08, 25.12], [-5.66, 4.71, 26.63], [-6.2, 5.1, 46.69], [-3.68, 3.62, 46.83], [-1.02, 4.77, 46.46], [-2.21, 3.76, 46.12], [-4.79, 4.59, 46.15], [-7.55, 4.92, 45.76], [-6.63, 2.03, 44.59], [-7.46, 3.46, 44.56], [-7.53, 0.61, 44.57], [-2.24, 2.93, 44.57], [-4.5, 4.68, 44.4], [-5.02, 1.87, 44.12], [-3.82, 3.17, 43.89], [-0.87, 3.2, 43.53], [-4.87, 0.28, 43.29], [-7.92, 0.32, 42.91], [-1.07, 4.72, 42.67], [-0.54, 1.89, 42.39], [-6.29, 0.05, 42.29], [-3.46, 3.37, 42.2], [-3.58, 0.53, 42.16], [-2.57, 4.82, 41.78], [-3.62, 1.99, 41.19], [-0.59, 2.0, 40.65], [-6.05, 0.37, 40.61], [-5.19, 1.9, 40.4], [-7.74, 0.56, 40.11], [-2.24, 4.83, 40.09], [-2.25, 1.99, 40.1], [-7.73, 3.39, 40.07], [-5.19, 4.73, 39.78], [-6.04, 3.2, 39.58], [-0.58, 4.83, 39.54], [-3.61, 4.82, 38.99], [-2.58, 1.99, 38.39], [-3.57, 3.37, 38.02], [-3.49, 0.56, 37.99], [-6.27, 2.86, 37.89], [-0.52, 4.7, 37.8], [-1.07, 1.89, 37.5], [-7.88, 3.16, 37.26], [-4.88, 3.16, 36.88], [-0.89, 0.33, 36.69], [-3.88, 0.33, 36.31], [-5.06, 4.72, 36.07], [-4.53, 1.87, 35.76], [-2.28, 0.03, 35.67], [-7.48, 3.39, 35.57], [-7.57, 0.54, 35.55], [-6.57, 4.83, 35.18], [-7.62, 1.99, 34.57], [-4.59, 2.0, 34.03], [-2.05, 0.37, 33.99], [-1.19, 1.9, 33.78], [-3.73, 0.56, 33.49], [-6.24, 4.83, 33.47], [-6.25, 1.99, 33.48], [-3.73, 3.39, 33.45], [-1.19, 4.73, 33.17], [-2.04, 3.2, 32.96], [-4.59, 4.83, 32.92], [-7.61, 4.85, 32.37], [-6.6, 1.99, 31.77], [-7.56, 3.4, 31.4], [-7.54, 0.58, 31.35], [-2.27, 2.87, 31.27], [-4.48, 4.68, 31.2], [-5.05, 1.87, 30.9], [-3.87, 3.14, 30.64], [-0.88, 3.23, 30.29], [-4.84, 0.31, 30.12], [-7.91, 0.37, 29.6], [-1.11, 4.74, 29.43], [-0.49, 2.0, 29.15], [-6.22, 5.65, 29.19], [-3.52, 3.32, 28.92], [-3.57, 0.47, 28.91], [-2.59, 4.75, 28.51], [-3.66, 1.89, 27.92], [-0.61, 1.91, 27.43], [-6.18, 0.36, 27.55], [-5.19, 1.7, 27.04], [-7.82, 0.46, 27.28], [-2.26, 1.87, 26.86]], "largest_force_eV_per_A": 0.07}, "notes_on_the_results": {"warnings": ["BaTiO₃'s bare levels, and so the dipole, are those of its partly filled plane, and may be far from a real surface's. So may the line-up, where the crystals hardly bond.", "The slab of Si₃N₄ carries a field, by which its levels are put 0.19 eV higher at the interface than in its middle. The values are less sure for that.", "Alone, the slab of Si₃N₄ has states deep in its gap, as a face that isn't fully reconstructed does. Its bare levels, the dipole and the work may therefore be far from a real surface's, and so may the line-up where the crystals hardly bond."]}, "run_times": ["structure search with the learned potential PET-MAD and D3 (154 atoms): 797 s on 16 vCPUs (AMD EPYC).", "r²SCAN+rVV10 potentials and edges of a bulk crystal in our DFT code, 2 runs (5 to 28 atoms): 8 s each on 16 vCPUs (AMD EPYC, Intel Xeon).", "HSE06 band edges of a bulk crystal in our DFT code, 2 runs (5 to 28 atoms): 6 to 12 s each on 16 vCPUs (AMD EPYC).", "r²SCAN+rVV10 relaxation of a slab in our DFT code, 5 runs (70 to 154 atoms): 43 to 339 s each on 16 vCPUs (AMD EPYC).", "r²SCAN+rVV10 single point of a slab in our DFT code, 5 runs (70 to 154 atoms): 29 to 213 s each on 16 vCPUs (AMD EPYC, Intel Xeon)."]}